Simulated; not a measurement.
{"formula": "KAl(CO3)2", "space_group": "R-3", "property": "lattice thermal conductivity", "of": {"temperature_K": 300}, "method": {"name": "the phonons' Boltzmann equation with three-phonon, four-phonon and isotope scattering, and wave-like tunnelling between branches, on forces from r²SCAN", "program": "The DFT code, phono3py 4.13 and FourPhonon 1.3, with our own scripts for the force constants", "known_error": "In our test of r²SCAN near 300 K on 44 crystals that are bonded in three dimensions, it lay typically 13% above single crystals' measured values and 50% above polycrystals', and one in ten was off by a factor of 2."}, "notes": ["The crystal is taken as perfectly ordered, and any mixing of its elements on one kind of site, as in a solid solution, would usually lower the conductivity, and greatly if their masses differ widely.", "The conductivity is a mean over directions, for the perfect lattice as it is at 0 K, whether or not that survives to this temperature.", "The force constants were fitted to the forces in 142 randomly displaced supercells, with Born charges found by perturbation theory with r²SCAN.", "The strongest bonds set the cubic forces' share, which says little of a loosely held atom.", "The carriers' medians are weighted by the heat that each mode carries, and that of the free path needn't be the product of the other two. These medians follow whichever modes still carry the heat, so more scattering can raise them.", "The carriers' speed along a direction is only its part that way, and the figures that name no direction are of the mean.", "Branches are counted from the lowest at each wavevector.", "The phonons' mesh has 1,089 wavevectors, and a listed mode's share of the heat is that of all its equivalent wavevectors together. The modes nearest Γ also stand for the longer waves that the mesh misses, so their shares, and those of the lowest frequencies, depend on the mesh.", "Tunnelling between branches is in the conductivity, and is left out of the shares of the heat and of the medians.", "Wavevectors q are in the reciprocal axes of the conventional cell.", "The remaining notes are on the crystal's structure and ground state.", "The gap in r²SCAN is typically 20 to 30% too narrow, by our tests."], "structure": {"cell": {"a": 4.702, "c": 17.836}, "sites": [["K", "3a", 0, 0, 0], ["Al", "3b", 0, 0, 0.5], ["C", "6c", 0, 0, 0.2261], ["O", "18f", 0.0339, 0.4325, 0.8949]], "relaxed_in": "r²SCAN", "starting_structure": "a guess, made by putting other elements into another crystal's structure, and relaxing or resizing it with learned potentials"}, "values": {"conductivity_W_per_m_K": 5.4, "conductivity_by_axis_W_per_m_K": {"a": 7.2, "b": 7.2, "c": 1.7}, "isotopically_pure_conductivity_W_per_m_K": 5.4, "conductivity_in_100_nm_grains_W_per_m_K": 4.2, "conductivity_by_axis_within_one_100_nm_grain_W_per_m_K": {"a": 5.6, "b": 5.6, "c": 1.3}, "frequency_below_which_heat_is_carried_in_100_nm_grains_cm-1": {"50%": 101, "90%": 311}, "percent_of_heat_by_the_lowest_three_branches_in_100_nm_grains": 60, "lattice_thermal_diffusivity_mm2_per_s": 2.5, "isochoric_heat_capacity_MJ_per_m3_K": 2.18, "heat_carriers": {"median_free_path_nm": 16, "median_speed_km_per_s": 3.3, "median_lifetime_ps": 4.8, "percent_of_heat_capacity_that_carries_half_the_heat": 1.6}, "heat_carriers_along_the_best_direction": {"median_speed_km_per_s": 2.9, "median_lifetime_ps": 4.6, "percent_of_heat_capacity_that_carries_half_the_heat": 1.1}, "heat_carriers_along_the_worst_direction": {"median_speed_km_per_s": 2.0, "median_lifetime_ps": 7.0, "percent_of_heat_capacity_that_carries_half_the_heat": 0.39}, "frequency_below_which_heat_is_carried_cm-1": {"50%": 84, "90%": 290}, "percent_of_heat_by_frequency_cm-1": {"0 to 50": 19, "50 to 100": 39, "100 to 150": 16, "150 to 200": 9, "200 to 250": 5, "250 to 300": 4, "300 to 350": 4, "over 350": 4}, "percent_of_heat_by_branch": {"1": 17, "2": 27, "3": 25, "4": 4, "5": 6, "6": 3, "7 to 30": 18}, "modes_that_carry_the_most_heat": [{"branch": 3, "at": "q = (1/11, 0, 0)", "equivalent_wavevectors": 6, "frequency_cm-1": 64, "speed_km_per_s": 8.3, "lifetime_ps": 12, "percent_of_heat": 6.5}, {"branch": 2, "at": "q = (1/11, 0, 1/3)", "equivalent_wavevectors": 6, "frequency_cm-1": 40, "speed_km_per_s": 5.1, "lifetime_ps": 23, "percent_of_heat": 3.6}, {"branch": 3, "at": "q = (0, 1/11, 1/3)", "equivalent_wavevectors": 6, "frequency_cm-1": 66, "speed_km_per_s": 7.8, "lifetime_ps": 9.6, "percent_of_heat": 3.6}, {"branch": 2, "at": "q = (1/11, 0, 0)", "equivalent_wavevectors": 6, "frequency_cm-1": 41, "speed_km_per_s": 5.4, "lifetime_ps": 16, "percent_of_heat": 3.6}, {"branch": 3, "at": "q = (1/11, 0, 1/3)", "equivalent_wavevectors": 6, "frequency_cm-1": 71, "speed_km_per_s": 7.8, "lifetime_ps": 6.7, "percent_of_heat": 2.5}, {"branch": 2, "at": "q = (0, 1/11, 1/3)", "equivalent_wavevectors": 6, "frequency_cm-1": 47, "speed_km_per_s": 5.6, "lifetime_ps": 11, "percent_of_heat": 2.1}, {"branch": 3, "at": "q = (0, 0, 1/3)", "equivalent_wavevectors": 2, "frequency_cm-1": 28, "speed_km_per_s": 4.5, "lifetime_ps": 35, "percent_of_heat": 1.6}, {"branch": 2, "at": "q = (1/11, 1/11, 0)", "equivalent_wavevectors": 6, "frequency_cm-1": 70, "speed_km_per_s": 5.0, "lifetime_ps": 9.8, "percent_of_heat": 1.3}], "heat_capacity_weighted_anharmonic_linewidth_percent_of_frequency": 1.9, "cubic_forces_at_classical_thermal_displacements_percent_of_harmonic": 12, "four_phonon_percent_of_heat_carrying_phonons_scattering": 12, "tunnelling_percent_of_conductivity": 5}, "ground_state": {"method": "r²SCAN", "program": "dft", "energy_above_hull_meV_per_atom": 0, "magnetic_order": "none"}, "notes_on_the_results": {"notes": ["The conductivity would be 14% higher without four-phonon scattering, and 2% lower in the relaxation-time approximation.", "Our own correction for the longest sound waves, which phono3py's mesh samples poorly, gives 11% of the conductivity.", "The grains' walls are taken to scatter every phonon. The conductivity in grains includes 0.25 W/(m K) of tunnelling, which was calculated again with the walls' scattering added to the modes' widths. The values by axis within one grain include tunnelling.", "Tunnelling isn't calculated again for the mean values without four-phonon scattering and with one isotope of each element, but is held at 0.25 W/(m K).", "By the fitted force constants, the lowest optical mode at Γ is 128 cm⁻¹, moving the atoms mostly perpendicular to c, with 76% of its kinetic energy on K and 17% on O; and the lowest mode of the waves that double the cell, at q = (0, 0, 3/2), is 61 cm⁻¹, moving the atoms mostly perpendicular to c, with 66% of its kinetic energy on O, 18% on Al and 16% on C. A mode can be low because its atoms are heavy, so these shares needn't show which atom is held most loosely.", "A separate calculation of its harmonic spectrum, by frozen waves, found no imaginary mode at its own wavevectors."]}, "run_times": {"this_property": ["Drawing of randomly displaced supercells: 2 s on 4 vCPUs (Intel Xeon).", "r²SCAN single point, 144 runs: from 9 s (30 atoms, 6 k-points) to 29 s (50 atoms, 2×2×2 k-mesh) on 4 vCPUs (Intel Xeon), summing to 43 min.", "r²SCAN single point, 2 runs (50 atoms, 12 k-points): 10 to 12 s each on 16 vCPUs (Intel Xeon).", "r²SCAN DFPT permittivity and Born charges with their ground state (10 atoms, 81 k-points, further k-points of its own for the field's response): 7 s on 16 vCPUs (Intel Xeon).", "phono3py and FourPhonon, phonon Boltzmann transport with three-phonon scattering and randomly sampled four-phonon processes, after a fit of force constants to given forces (10 atoms, 1,089 three-phonon q-points): 4.6 min on 16 vCPUs (Intel Xeon).", "Together these used 4.2 vCPU-hours."]}}